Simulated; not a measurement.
{"formula": "Sc3Hg4Cd", "space_group": "R-3m", "property": "plasma frequency and Fermi velocity", "method": {"name": "r²SCAN", "program": "The DFT code and BoltzTraP2 26.3.1", "known_error": "In our tests on 28 metals, its plasma frequencies missed the measured ones by 13% in the median and were mostly too high, most of all in the magnets Fe and FeSn, at 1.7 and 2.6 times the measured."}, "notes": ["BoltzTraP2 interpolated the bands from 968 irreducible k-points. The sums over the Fermi surface are at 300 K, without spin–orbit coupling. The plasma frequency is Drude's, unscreened. All electrons are taken to have one mean free path λ, which isn't calculated. Correlations that make electrons heavier are left out."], "values": {"plasma_frequency_eV": 3.34, "rms_fermi_velocity_1e5_m_per_s": 4.19, "resistivity_times_mean_free_path_1e-16_ohm_m2": 19.7, "lowest_plasma_frequency_eV": 3.05, "highest_plasma_frequency_eV": 3.85, "resistivity_times_mean_free_path_along_best_axis_1e-16_ohm_m2": 15.1, "resistivity_times_mean_free_path_along_worst_axis_1e-16_ohm_m2": 23.2}, "structure": {"cell": {"a": 4.902, "c": 24.487}, "sites": [["Sc", "3a", 0, 0, 0], ["Sc", "6c", 0, 0, 0.2444], ["Hg", "6c", 0, 0, 0.1212], ["Hg", "6c", 0, 0, 0.3687], ["Cd", "3b", 0, 0, 0.5]], "relaxed_in": "r²SCAN", "starting_structure": "a guess, made by putting other elements into another crystal's structure, and relaxing or resizing it with learned potentials"}, "ground_state": {"method": "r²SCAN", "program": "dft", "energy_above_hull_meV_per_atom": 0, "magnetic_order": "none"}, "notes_on_the_results": {"notes": ["The plasma frequency is 3.05 eV in the ab plane and 3.85 along c, with a root mean square of 3.34. On their own k-mesh, these sums have 0.52 states per eV and atom at the Fermi level.", "The resistivity times λ is 23.2 × 10⁻¹⁶ Ω m² in the ab plane and 15.1 along c, with a harmonic mean of 19.7."]}, "run_times": {"this_property": ["r²SCAN single point with band energies, 2 runs (8 atoms, 256 k-points): 22 s (bands at 132 k-points) and 23 s (bands at 58 k-points) on 4 vCPUs (Intel Xeon).", "r²SCAN single point with band energies, 5 runs (8 atoms, 256 k-points): from 12 s (bands at 396 k-points) to 31 s (bands at 320 k-points) on 16 vCPUs (Intel Xeon), summing to 1.8 min.", "BoltzTraP2, band interpolation and Boltzmann transport, 4 runs (8 atoms): from 5 s (6 bands, 396 irreducible k-points) to 9 s (6 bands, 968 irreducible k-points) on 4 vCPUs (AMD EPYC), summing to 28 s.", "Together these used 33 vCPU-minutes."]}}